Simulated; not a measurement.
{"formula": "CsAtF", "space_group": "I4/mmm", "property": "band gap", "method": {"name": "HSE06, without phonons or spin–orbit coupling, but for the values that name the coupling", "program": "dft", "known_error": "We have no test against measurement on compounds of Po or At, and in our tests on 56 of Tl, Pb or Bi, HSE06 without spin–orbit coupling missed the measured gap by 0.5 eV on average, and was usually too wide."}, "notes": ["The change that spin–orbit coupling makes to the gap is from HSE06 made self-consistent with it.", "In our tests on 16 gaps under 4 eV, HSE06 with the coupling was 0.2 eV narrower than measured on average, and it can be 1 eV narrower in an ionic crystal.", "Coordinates of k are in the reciprocal axes of the conventional cell.", "The remaining notes are on the crystal's structure and ground state.", "Nearly all the compounds of At from which the hull is built are copies of like elements' compounds, so a missing competing phase is likelier than usual.", "Spin–orbit coupling, left out unless a result names it, is strong in At. In our r²SCAN tests it raised four astatides' formation energies by 0.2 eV per At atom, lowered KAtF₄'s by as much, and narrowed the astatides' gaps by up to 0.9 eV."], "values": {"band_gap_eV": 2.15, "gap_type": "indirect", "valence_top_at": "zone-boundary point k = (0.5, 0, 0.5)", "conduction_bottom_at": "zone-boundary point k = (0, 0, 1)", "least_direct_gap_eV": 2.34, "least_direct_gap_at": "zone-boundary point k = (0, 0, 1)", "band_gap_with_spin_orbit_eV": 1.63, "gap_type_with_spin_orbit": "direct, or nearly so", "least_direct_gap_with_spin_orbit_eV": 1.63}, "structure": {"cell": {"a": 4.357, "c": 21.853}, "sites": [["Cs", "4e", 0, 0, 0.1795], ["At", "4e", 0, 0, 0.4332], ["F", "4e", 0, 0, 0.3116]], "relaxed_in": "r²SCAN+rVV10", "starting_structure": "a guess, made by putting other elements into another crystal's structure, with its cell estimated from like compounds, by learned potentials and a fit to DFT's volumes"}, "ground_state": {"method": "r²SCAN+rVV10", "program": "dft", "energy_above_hull_meV_per_atom": 12, "band_gap_eV": 1.54, "band_gap_with_spin_orbit_eV": 1.06, "magnetic_order": "none"}, "run_times": {"this_property": ["HSE06 single point with band energies, 2 runs (6 atoms): 12 s (25 k-points, bands at 2 k-points) and 21 s (64 k-points, bands at 1 k-point) on 16 vCPUs (Intel Xeon).", "HSE06+SOC single point with band energies (6 atoms, 25 k-points, bands at 2 k-points): 79 s on 16 vCPUs (Intel Xeon).", "Together these used 30 vCPU-minutes."]}}